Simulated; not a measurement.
{"series": "The ideal strength of rock-salt crystals in tension along [1 1 1]", "what_changes": "the crystal", "about": "These values are gathered from the members' own records, and the series may have further members that aren't given here. A pair of members is compared in the methods that have both. The methods disagree on it if two put it in opposite orders, each by more than any stated margin, and it's otherwise too close to tell if one is within that margin. Signs are counted likewise. A percentage is null where the mean size is within the margin. Agreement between methods doesn't show that they're right.", "quantities": [{"quantity": "the peak stress, in GPa", "methods_and_checks": [{"for": ["rock-salt LiF", "rock-salt NaCl", "rock-salt MgO", "rock-salt CaO", "rock-salt ScN"], "about": "The ideal strength is the first peak of the true stress against the engineering strain, along a path that keeps the cell's periodicity and the symmetry that the load leaves. It is an upper bound for a crystal with no defects, and real ones usually fail far below it. Each functional followed its own path in VASP 6.6.1 (a patched build), but any value of HSE06's is an estimate from a single point. On the cases calculated so far, the main method missed its check against published measurements, most of them taken from abstracts or at second hand: the limit in tension should be at least the strength of the best whiskers, nanowires and sheets, and was 2.4 times that at the median of 31 axes. But it was over 10% below in 5, mostly fcc metals along [1 1 0], whose measurements are themselves doubtful. Over all, the order was right in 84% of the pairs whose measurements differ by over 30%."}, {"for": ["rock-salt TiN", "rock-salt VC", "rock-salt VN", "rock-salt ZrC", "rock-salt ZrN", "rock-salt NbC", "rock-salt NbN", "rock-salt HfC", "rock-salt HfN", "rock-salt TaC", "rock-salt TaN"], "about": "The ideal strength is the first peak of the true stress against the engineering strain, along a path that keeps the cell's periodicity and the symmetry that the load leaves. It is an upper bound for a crystal with no defects, and real ones usually fail far below it. Each functional followed its own path in VASP 6.6.1 (a patched build). On the cases calculated so far, the main method missed its check against published measurements, most of them taken from abstracts or at second hand: the limit in tension should be at least the strength of the best whiskers, nanowires and sheets, and was 2.4 times that at the median of 31 axes. But it was over 10% below in 5, mostly fcc metals along [1 1 0], whose measurements are themselves doubtful. Over all, the order was right in 84% of the pairs whose measurements differ by over 30%."}], "members": [{"member": "rock-salt LiF", "note": "In r²SCAN the path becomes unstable at about 16.1% strain and 21.8 GPa, which is 57% of its highest stress, by a long elastic wave that runs along about (1, 0, 0) in x, y and z and moves the atoms along (0, -0.2, -1). Beyond that the crystal would leave this path. It may fail there, or turn into a less symmetric form that carries more, which wasn't followed.", "r2SCAN": 38.3, "PBEsol": 36.1, "RPBE": 29.9, "HSE06": 37.5}, {"member": "rock-salt NaCl", "note": "In r²SCAN the path becomes unstable at about 22.4% strain and 8.24 GPa, which is 65% of its highest stress, by a long elastic wave that runs along about (1, 0, 0) in x, y and z and moves the atoms along (0, 0, -1). Beyond that the crystal would leave this path. It may fail there, or turn into a less symmetric form that carries more, which wasn't followed.", "r2SCAN": 12.7, "PBEsol": 12.3, "RPBE": 9.64, "HSE06": 12.1}, {"member": "rock-salt MgO", "note": "In r²SCAN the path becomes unstable at about 16.7% strain and 52.2 GPa, which is 66% of its highest stress, by a long elastic wave that runs along about (1, 0, 0) in x, y and z and moves the atoms along (0, -0.2, -1). Beyond that the crystal would leave this path. It may fail there, or turn into a less symmetric form that carries more, which wasn't followed.", "r2SCAN": 79.3, "PBEsol": 72.5, "RPBE": 64.0, "HSE06": 80.3}, {"member": "rock-salt CaO", "note": "In r²SCAN the path becomes unstable at about 17.5% strain and 34.8 GPa, which is 62% of its highest stress, by a soft phonon at q = (0, 0.5, -0.5). Beyond that the crystal would leave this path. It may fail there, or turn into a less symmetric form that carries more, which wasn't followed.", "r2SCAN": 55.7, "PBEsol": 53.7, "RPBE": 44.7, "HSE06": 55.7}, {"member": "rock-salt ScN", "note": "In r²SCAN the path becomes unstable at about 7.9% strain and 32.6 GPa, which is 35% of its highest stress, by a soft phonon at q = (1, 0, 0). Beyond that the crystal would leave this path. It may fail there, or turn into a less symmetric form that carries more, which wasn't followed.", "r2SCAN": 92.7, "PBEsol": 89.0, "RPBE": 78.5, "HSE06": 98.8}, {"member": "rock-salt TiN", "note": "In r²SCAN the path becomes unstable at about 14.9% strain and 60.6 GPa, which is 54% of its highest stress, by a soft phonon at q = (0, 0.5, -0.5). Beyond that the crystal would leave this path. It may fail there, or turn into a less symmetric form that carries more, which wasn't followed.", "r2SCAN": 112.3, "PBEsol": 109.6, "RPBE": 96.6}, {"member": "rock-salt VC", "note": "In r²SCAN the path becomes unstable at about 9.6% strain and 44.4 GPa, which is 52% of its highest stress, by a soft phonon at q = (0, 0.5, -0.5). Beyond that the crystal would leave this path. It may fail there, or turn into a less symmetric form that carries more, which wasn't followed. At the highest stress, r²SCAN has a state with moments of up to 0.7 μB that is 11.9 meV an atom lower. On the same structure its stress is about 87.0 GPa, against 86.0 without spin.", "r2SCAN": 86.0, "PBEsol": 82.0, "RPBE": 76.3}, {"member": "rock-salt VN", "note": "In r²SCAN this structure is unstable, or nearly so, even with no load: its lowest phonon is 8.68i THz at q = (1, 0, 0), and its stiffness's least eigenvalue 149 GPa. So the values are those of a crystal that may distort only as far as its cell and symmetry allow. The peak is far out, so a distortion that the path forbids may well set in much earlier.", "r2SCAN": 114.5, "PBEsol": 114.7, "RPBE": 99.6}, {"member": "rock-salt ZrC", "note": "In r²SCAN the path becomes unstable at about 16.1% strain and 56.3 GPa, which is 70% of its highest stress, by a soft phonon at q = (0, 0.5, -0.5). Beyond that the crystal would leave this path. It may fail there, or turn into a less symmetric form that carries more, which wasn't followed.", "r2SCAN": 80.2, "PBEsol": 78.3, "RPBE": 71.7}, {"member": "rock-salt ZrN", "note": "In r²SCAN the path becomes unstable at about 19.0% strain and 58.8 GPa, which is 62% of its highest stress, by a soft phonon at q = (0.5, 0.5, 0). Beyond that the crystal would leave this path. It may fail there, or turn into a less symmetric form that carries more, which wasn't followed.", "r2SCAN": 94.1, "PBEsol": 93.3, "RPBE": 82.4}, {"member": "rock-salt NbC", "note": "In r²SCAN the path becomes unstable at about 11.2% strain and 45.9 GPa, which is 57% of its highest stress, by a soft phonon at q = (0, 0.5, -0.5). Beyond that the crystal would leave this path. It may fail there, or turn into a less symmetric form that carries more, which wasn't followed.", "r2SCAN": 80.8, "PBEsol": 78.6, "RPBE": 73.0}, {"member": "rock-salt NbN", "note": "In r²SCAN this structure is unstable, or nearly so, even with no load: its lowest phonon is 10.63i THz at q = (1, 0, 0), and its stiffness's least eigenvalue 65 GPa. So the values are those of a crystal that may distort only as far as its cell and symmetry allow. The peak is far out, so a distortion that the path forbids may well set in much earlier.", "r2SCAN": 101.4, "PBEsol": 102.3, "RPBE": 89.5}, {"member": "rock-salt HfC", "note": "In r²SCAN the path becomes unstable at about 16.3% strain and 63.5 GPa, which is 73% of its highest stress, by a soft phonon at q = (0, 0.5, -0.5). Beyond that the crystal would leave this path. It may fail there, or turn into a less symmetric form that carries more, which wasn't followed.", "r2SCAN": 87.2, "PBEsol": 84.1, "RPBE": 76.7}, {"member": "rock-salt HfN", "note": "In r²SCAN the path becomes unstable at about 18.7% strain and 58.5 GPa, which is 58% of its highest stress, by a soft phonon at q = (0.5, 0.5, 0). Beyond that the crystal would leave this path. It may fail there, or turn into a less symmetric form that carries more, which wasn't followed.", "r2SCAN": 100.1, "PBEsol": 97.7, "RPBE": 86.1}, {"member": "rock-salt TaC", "note": "In r²SCAN the path becomes unstable at about 12.2% strain and 51.4 GPa, which is 58% of its highest stress, by a soft phonon at q = (0, 0.5, -0.5). Beyond that the crystal would leave this path. It may fail there, or turn into a less symmetric form that carries more, which wasn't followed.", "r2SCAN": 89.1, "PBEsol": 85.1, "RPBE": 79.5}, {"member": "rock-salt TaN", "note": "In r²SCAN this structure is unstable, or nearly so, even with no load: its lowest phonon is 9.84i THz at q = (1, 0, 0), and its stiffness's least eigenvalue 45 GPa. So the values are those of a crystal that may distort only as far as its cell and symmetry allow. The peak is far out, so a distortion that the path forbids may well set in much earlier.", "r2SCAN": 105.3, "PBEsol": 104.7, "RPBE": 91.7}], "agreement": {"margin": 0.2, "all methods": {"on_each_member's_sign": {"agree": 16, "disagree": 0}, "on_each_pair's_order": {"agree": 119, "disagree": 1}}, "PBEsol against r2SCAN": {"on_each_member's_sign": {"agree": 16, "disagree": 0}, "on_each_pair's_order": {"agree": 120, "disagree": 0}, "mean_difference": -2.23, "mean_absolute_difference_as_percent_of_the_mean_size": 2.9, "mean_absolute_difference_in_changes_between_members_as_percent_of_their_mean_size": 7.5}, "RPBE against r2SCAN": {"on_each_member's_sign": {"agree": 16, "disagree": 0}, "on_each_pair's_order": {"agree": 119, "disagree": 1}, "mean_difference": -11.2, "mean_absolute_difference_as_percent_of_the_mean_size": 13.5, "mean_absolute_difference_in_changes_between_members_as_percent_of_their_mean_size": 13.4}, "HSE06 against r2SCAN": {"on_each_member's_sign": {"agree": 5, "disagree": 0}, "on_each_pair's_order": {"agree": 10, "disagree": 0}, "mean_difference": 1.14, "mean_absolute_difference_as_percent_of_the_mean_size": 3.0, "mean_absolute_difference_in_changes_between_members_as_percent_of_their_mean_size": 7.7}}}, {"quantity": "the strain at the peak, in per cent", "methods_and_checks": [{"for": ["rock-salt LiF", "rock-salt NaCl", "rock-salt MgO", "rock-salt CaO", "rock-salt ScN"], "about": "The ideal strength is the first peak of the true stress against the engineering strain, along a path that keeps the cell's periodicity and the symmetry that the load leaves. It is an upper bound for a crystal with no defects, and real ones usually fail far below it. Each functional followed its own path in VASP 6.6.1 (a patched build), but any value of HSE06's is an estimate from a single point. On the cases calculated so far, the main method missed its check against published measurements, most of them taken from abstracts or at second hand: the limit in tension should be at least the strength of the best whiskers, nanowires and sheets, and was 2.4 times that at the median of 31 axes. But it was over 10% below in 5, mostly fcc metals along [1 1 0], whose measurements are themselves doubtful. Over all, the order was right in 84% of the pairs whose measurements differ by over 30%."}, {"for": ["rock-salt TiN", "rock-salt VC", "rock-salt VN", "rock-salt ZrC", "rock-salt ZrN", "rock-salt NbC", "rock-salt NbN", "rock-salt HfC", "rock-salt HfN", "rock-salt TaC", "rock-salt TaN"], "about": "The ideal strength is the first peak of the true stress against the engineering strain, along a path that keeps the cell's periodicity and the symmetry that the load leaves. It is an upper bound for a crystal with no defects, and real ones usually fail far below it. Each functional followed its own path in VASP 6.6.1 (a patched build). On the cases calculated so far, the main method missed its check against published measurements, most of them taken from abstracts or at second hand: the limit in tension should be at least the strength of the best whiskers, nanowires and sheets, and was 2.4 times that at the median of 31 axes. But it was over 10% below in 5, mostly fcc metals along [1 1 0], whose measurements are themselves doubtful. Over all, the order was right in 84% of the pairs whose measurements differ by over 30%."}], "members": [{"member": "rock-salt LiF", "note": "In r²SCAN the path becomes unstable at about 16.1% strain and 21.8 GPa, which is 57% of its highest stress, by a long elastic wave that runs along about (1, 0, 0) in x, y and z and moves the atoms along (0, -0.2, -1). Beyond that the crystal would leave this path. It may fail there, or turn into a less symmetric form that carries more, which wasn't followed.", "r2SCAN": 47.5, "PBEsol": 50.0, "RPBE": 45.0}, {"member": "rock-salt NaCl", "note": "In r²SCAN the path becomes unstable at about 22.4% strain and 8.24 GPa, which is 65% of its highest stress, by a long elastic wave that runs along about (1, 0, 0) in x, y and z and moves the atoms along (0, 0, -1). Beyond that the crystal would leave this path. It may fail there, or turn into a less symmetric form that carries more, which wasn't followed.", "r2SCAN": 52.5, "PBEsol": 52.5, "RPBE": 47.5}, {"member": "rock-salt MgO", "note": "In r²SCAN the path becomes unstable at about 16.7% strain and 52.2 GPa, which is 66% of its highest stress, by a long elastic wave that runs along about (1, 0, 0) in x, y and z and moves the atoms along (0, -0.2, -1). Beyond that the crystal would leave this path. It may fail there, or turn into a less symmetric form that carries more, which wasn't followed.", "r2SCAN": 42.5, "PBEsol": 40.0, "RPBE": 40.0}, {"member": "rock-salt CaO", "note": "In r²SCAN the path becomes unstable at about 17.5% strain and 34.8 GPa, which is 62% of its highest stress, by a soft phonon at q = (0, 0.5, -0.5). Beyond that the crystal would leave this path. It may fail there, or turn into a less symmetric form that carries more, which wasn't followed.", "r2SCAN": 42.5, "PBEsol": 42.5, "RPBE": 40.0}, {"member": "rock-salt ScN", "note": "In r²SCAN the path becomes unstable at about 7.9% strain and 32.6 GPa, which is 35% of its highest stress, by a soft phonon at q = (1, 0, 0). Beyond that the crystal would leave this path. It may fail there, or turn into a less symmetric form that carries more, which wasn't followed.", "r2SCAN": 37.5, "PBEsol": 37.5, "RPBE": 37.5}, {"member": "rock-salt TiN", "note": "In r²SCAN the path becomes unstable at about 14.9% strain and 60.6 GPa, which is 54% of its highest stress, by a soft phonon at q = (0, 0.5, -0.5). Beyond that the crystal would leave this path. It may fail there, or turn into a less symmetric form that carries more, which wasn't followed.", "r2SCAN": 42.5, "PBEsol": 42.5, "RPBE": 42.5}, {"member": "rock-salt VC", "note": "In r²SCAN the path becomes unstable at about 9.6% strain and 44.4 GPa, which is 52% of its highest stress, by a soft phonon at q = (0, 0.5, -0.5). Beyond that the crystal would leave this path. It may fail there, or turn into a less symmetric form that carries more, which wasn't followed. At the highest stress, r²SCAN has a state with moments of up to 0.7 μB that is 11.9 meV an atom lower. On the same structure its stress is about 87.0 GPa, against 86.0 without spin.", "r2SCAN": 35.0, "PBEsol": 35.0, "RPBE": 35.0}, {"member": "rock-salt VN", "note": "In r²SCAN this structure is unstable, or nearly so, even with no load: its lowest phonon is 8.68i THz at q = (1, 0, 0), and its stiffness's least eigenvalue 149 GPa. So the values are those of a crystal that may distort only as far as its cell and symmetry allow. The peak is far out, so a distortion that the path forbids may well set in much earlier.", "r2SCAN": 50.0, "PBEsol": 52.5, "RPBE": 50.0}, {"member": "rock-salt ZrC", "note": "In r²SCAN the path becomes unstable at about 16.1% strain and 56.3 GPa, which is 70% of its highest stress, by a soft phonon at q = (0, 0.5, -0.5). Beyond that the crystal would leave this path. It may fail there, or turn into a less symmetric form that carries more, which wasn't followed.", "r2SCAN": 35.0, "PBEsol": 35.0, "RPBE": 35.0}, {"member": "rock-salt ZrN", "note": "In r²SCAN the path becomes unstable at about 19.0% strain and 58.8 GPa, which is 62% of its highest stress, by a soft phonon at q = (0.5, 0.5, 0). Beyond that the crystal would leave this path. It may fail there, or turn into a less symmetric form that carries more, which wasn't followed.", "r2SCAN": 42.5, "PBEsol": 42.5, "RPBE": 42.5}, {"member": "rock-salt NbC", "note": "In r²SCAN the path becomes unstable at about 11.2% strain and 45.9 GPa, which is 57% of its highest stress, by a soft phonon at q = (0, 0.5, -0.5). Beyond that the crystal would leave this path. It may fail there, or turn into a less symmetric form that carries more, which wasn't followed.", "r2SCAN": 32.5, "PBEsol": 35.0, "RPBE": 35.0}, {"member": "rock-salt NbN", "note": "In r²SCAN this structure is unstable, or nearly so, even with no load: its lowest phonon is 10.63i THz at q = (1, 0, 0), and its stiffness's least eigenvalue 65 GPa. So the values are those of a crystal that may distort only as far as its cell and symmetry allow. The peak is far out, so a distortion that the path forbids may well set in much earlier.", "r2SCAN": 52.5, "PBEsol": 52.5, "RPBE": 50.0}, {"member": "rock-salt HfC", "note": "In r²SCAN the path becomes unstable at about 16.3% strain and 63.5 GPa, which is 73% of its highest stress, by a soft phonon at q = (0, 0.5, -0.5). Beyond that the crystal would leave this path. It may fail there, or turn into a less symmetric form that carries more, which wasn't followed.", "r2SCAN": 35.0, "PBEsol": 35.0, "RPBE": 35.0}, {"member": "rock-salt HfN", "note": "In r²SCAN the path becomes unstable at about 18.7% strain and 58.5 GPa, which is 58% of its highest stress, by a soft phonon at q = (0.5, 0.5, 0). Beyond that the crystal would leave this path. It may fail there, or turn into a less symmetric form that carries more, which wasn't followed.", "r2SCAN": 42.5, "PBEsol": 42.5, "RPBE": 42.5}, {"member": "rock-salt TaC", "note": "In r²SCAN the path becomes unstable at about 12.2% strain and 51.4 GPa, which is 58% of its highest stress, by a soft phonon at q = (0, 0.5, -0.5). Beyond that the crystal would leave this path. It may fail there, or turn into a less symmetric form that carries more, which wasn't followed.", "r2SCAN": 30.0, "PBEsol": 35.0, "RPBE": 32.5}, {"member": "rock-salt TaN", "note": "In r²SCAN this structure is unstable, or nearly so, even with no load: its lowest phonon is 9.84i THz at q = (1, 0, 0), and its stiffness's least eigenvalue 45 GPa. So the values are those of a crystal that may distort only as far as its cell and symmetry allow. The peak is far out, so a distortion that the path forbids may well set in much earlier.", "r2SCAN": 52.5, "PBEsol": 52.5, "RPBE": 50.0}], "agreement": {"margin": 2.0, "all methods": {"on_each_member's_sign": {"agree": 16, "disagree": 0}, "on_each_pair's_order": {"agree": 94, "disagree": 1, "too_close_to_tell": 25}}, "PBEsol against r2SCAN": {"on_each_member's_sign": {"agree": 16, "disagree": 0}, "on_each_pair's_order": {"agree": 94, "disagree": 0, "too_close_to_tell": 26}, "mean_difference": 0.625, "mean_absolute_difference_as_percent_of_the_mean_size": 2.2, "mean_absolute_difference_in_changes_between_members_as_percent_of_their_mean_size": 18.8}, "RPBE against r2SCAN": {"on_each_member's_sign": {"agree": 16, "disagree": 0}, "on_each_pair's_order": {"agree": 98, "disagree": 1, "too_close_to_tell": 21}, "mean_difference": -0.781, "mean_absolute_difference_as_percent_of_the_mean_size": 3.3, "mean_absolute_difference_in_changes_between_members_as_percent_of_their_mean_size": 24.8}}}]}